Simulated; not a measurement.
{"formula": "TaNi14In", "space_group": "P4/mmm", "property": "magnetic ground state among collinear orders", "method": {"name": "r²SCAN", "program": "dft", "known_error": "On metals of V to Ni other than oxides and halides in our tests, it told rightly whether a magnet has a net moment or is an antiferromagnet in 82 of 96, made strong magnets' net moments 14% too large on average, and gave moments to 13 of 22 that have no magnetic order. Its competing phases and elements may have used any of our builds. Put on one zero, their energies agreed within 0.13 meV per atom in nine of ten, but about one magnetic run in fifty ended in another state."}, "notes": ["The moments are spins alone, and a site's is that within a sphere whose radius is about 0.4 of its atom's shortest bond.", "A label such as Ni1 counts that element's sites, in the structure's order.", "The values with spin–orbit coupling rest on a further run, with no atom moved and the spins started along c. All the others leave it out.", "Moments that are too large can reverse the polarisation's sign, as they do in iron.", "In our tests r²SCAN made most magnetic metals' net moments too large, a few by over half. A weak moment can be several times too large, and even a large one may not be real."], "caution": "Some of these results are doubtful; see the notes after them.", "values": {"magnetic_order": "ferromagnetic", "kind_of_order_is_decided_in_this_method": false, "net_moment_μB_per_formula_unit": 6.65, "magnetisation_T": 0.42, "site_moments_μB": {"Ta": -0.1, "Ni1": 1.0, "Ni2": 0.86, "Ni3": 0.79, "Ni4": 0.07, "Ni5": 0.49}, "spin_polarisation_at_fermi_level_percent": -76, "with_spin_orbit": {"sizes_of_spin_moments_μB": {"Ni": {"from": 0.09, "to": 0.99}}, "net_spin_moment_μB_per_formula_unit": 6.65}, "without_it_on_the_same_k_points": {"sizes_of_spin_moments_μB": {"Ni": {"from": 0.09, "to": 1.0}}, "net_spin_moment_μB_per_formula_unit": 6.69}, "list_of_orders": [{"order": "parallel spins", "energy_meV_per_magnetic_atom": 0}, {"order": "spins opposed in all of the Ni5–Ni5 pairs at 3.75 Å", "energy_meV_per_magnetic_atom": 0.7}, {"order": "no moments", "energy_meV_per_magnetic_atom": 163}]}, "structure": {"cell": {"a": 5.072, "c": 7.107}, "sites": [["Ta", "1a", 0, 0, 0], ["Ni", "1b", 0, 0, 0.5], ["Ni", "1d", 0.5, 0.5, 0.5], ["Ni", "2e", 0, 0.5, 0.5], ["Ni", "2f", 0, 0.5, 0], ["Ni", "8r", 0.2465, 0.2465, 0.2641], ["In", "1c", 0.5, 0.5, 0]], "relaxed_in": "r²SCAN", "starting_structure": "a guess, made by putting other elements into a known structure and scaling its cell"}, "ground_state": {"method": "r²SCAN", "program": "dft", "energy_above_hull_meV_per_atom": 65}, "notes_on_the_results": {"notes": ["By their coarse meshes of k-points, the list's energies can be several meV off.", "The polarisation is averaged over about 0.1 eV, and is negative since it favours the minority spin.", "The magnetic order is undecided, since the lowest states are too close to rank with confidence. One of them has opposed spins and no net moment, and the values are for another.", "This is the lowest state found from 11 collinear starts. The list's distances and energies, per magnetic atom, are from rougher runs with fewer k-points, on the structure relaxed from parallel spins. With the full k-points, and relaxed only where that promised a gain, the best other state lies 1.1 meV per magnetic atom higher. The atoms that count as magnetic here are 2/7 of the Ni."]}}